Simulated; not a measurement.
{"formula": "AuTeO4", "space_group": "Cmmm", "property": "plasma frequency and Fermi velocity", "method": {"name": "r²SCAN+rVV10", "program": "The DFT code and BoltzTraP2 26.3.1", "known_error": "In our tests on 28 metals, its plasma frequencies missed the measured ones by 13% in the median and were mostly too high, most of all in the magnets Fe and FeSn, at 1.7 and 2.6 times the measured."}, "notes": ["BoltzTraP2 interpolated the bands from 397 irreducible k-points. The sums over the Fermi surface are at 300 K, without spin–orbit coupling. The plasma frequency is Drude's, unscreened. All electrons are taken to have one mean free path λ, which isn't calculated. Correlations that make electrons heavier are left out."], "values": {"plasma_frequency_eV": 2.56, "rms_fermi_velocity_1e5_m_per_s": 3.13, "resistivity_times_mean_free_path_1e-16_ohm_m2": 25.3, "lowest_plasma_frequency_eV": 1.56, "highest_plasma_frequency_eV": 3.42, "resistivity_times_mean_free_path_along_best_axis_1e-16_ohm_m2": 14.7, "resistivity_times_mean_free_path_along_worst_axis_1e-16_ohm_m2": 82.1}, "structure": {"cell": {"a": 6.581, "b": 8.153, "c": 3.148}, "sites": [["Au", "2a", 0, 0, 0], ["Te", "2c", 0.5, 0, 0.5], ["O", "4h", 0.2014, 0, 0.5], ["O", "4i", 0, 0.3441, 0]], "relaxed_in": "r²SCAN+rVV10", "starting_structure": "a guess, made by putting other elements into another crystal's structure, and relaxing or resizing it with learned potentials"}, "ground_state": {"method": "r²SCAN+rVV10", "program": "dft", "energy_above_hull_meV_per_atom": 189, "magnetic_order": "none"}, "notes_on_the_results": {"notes": ["The plasma frequency is 3.42 eV along c, 2.36 along a and 1.56 along b, with a root mean square of 2.56. On their own k-mesh, these sums have 0.36 states per eV and atom at the Fermi level.", "The resistivity times λ is 14.7 × 10⁻¹⁶ Ω m² along c, 26.0 along a and 82.1 along b, with a harmonic mean of 25.3.", "The remaining notes are on the crystal's structure and ground state.", "Another structure of this formula, one built by analogy with a form of CuTeO₄, in space group P2_1/c, lies 91 meV per atom below the crystal."]}, "run_times": {"this_property": ["r²SCAN+rVV10 single point with band energies (6 atoms, 504 k-points, bands at 152 k-points): 17 s on 4 vCPUs (Intel Xeon).", "r²SCAN+rVV10 single point with band energies, 2 runs (6 atoms, 504 k-points): 3 s (bands at 397 k-points) and 8 s (bands at 320 k-points) on 16 vCPUs.", "BoltzTraP2, band interpolation and Boltzmann transport, 2 runs (6 atoms, 1 band): 3 s (152 irreducible k-points) and 3 s (397 irreducible k-points) on 4 vCPUs (Intel Xeon).", "Together these used 4.5 vCPU-minutes."]}}